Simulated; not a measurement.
{"formula": "La11Ag4Al9", "space_group": "Cmmm", "property": "orbital make-up of the electronic states", "method": {"name": "r²SCAN, with Löwdin's projections of the states", "program": "our DFT code", "known_error": "In our tests on 61 crystals, our DFT code and VASP agreed within 0.05 eV on a centre and 1 point on a share nine times in ten, but another choice of orbitals often changes a share by 10 to 60% of itself, and typically moves a centre by 0.1 eV, or by 0.3 for an early metal's d and 0.7 for a metal's p."}, "notes": ["Our DFT code projects the states on free atoms' orbitals, made orthogonal by Löwdin's method, and our own script averages over energy, so counts and shares are approximate.", "A shell's centre is the mean energy of the middle 80% of its filled states, over all its element's atoms, and its marks are the means around their 10% and 90% points. Its count includes its share of the bonds, so a formally empty shell has one too.", "Energies are from the Fermi level, and states are counted down to −12 eV, or −17 for La 5d and Al 3p. A shell may have gaps between its marks, so its centre is a mean and needn't be a level. Weight in a distant band can pull a mark far out, and the centre too.", "Densities of states are of both spins, and are converged to about 5%, except beside narrow peaks and in dips. Those at the Fermi level are averaged over about 0.1 eV, so beside a steep edge they take in its tail.", "The rest of the states lies in shells that aren't named, such as most elements' outer s, or in no orbital, as between the atoms. Most metals' empty p shells aren't projected on, so their neighbours' counts and shares take in part of that weight.", "The d shell of La is wide enough to take in part of the neighbours' states, so its weight in the filled states and at the Fermi level can be too high.", "The f shell of La is empty in the free atom, so its count is mixed in from other states, and its weight in the filled states and at the Fermi level depends much on the projection."], "structure": {"cell": {"a": 14.794, "b": 22.253, "c": 3.893}, "sites": [["La", "2a", 0, 0, 0], ["La", "4g", 0.3011, 0, 0], ["La", "4i", 0, 0.1601, 0], ["La", "4i", 0, 0.3677, 0], ["La", "8p", 0.2282, 0.1799, 0], ["Ag", "8q", 0.1573, 0.3968, 0.5], ["Al", "2c", 0.5, 0, 0.5], ["Al", "8q", 0.0977, 0.2682, 0.5], ["Al", "8q", 0.1491, 0.0694, 0.5]], "relaxed_in": "r²SCAN", "starting_structure": "a guess, made by putting other elements into a known structure and scaling its cell"}, "values": {"filled_shells": {"La 5d": {"electrons_per_atom": 2.3, "centre_eV": -1.88, "lower_mark_eV": -5.1, "upper_mark_eV": -0.3}, "La 4f": {"electrons_per_atom": 0.2, "centre_eV": -1.18, "lower_mark_eV": -4.5, "upper_mark_eV": -0.2}, "Ag 4d": {"electrons_per_atom": 9.6, "centre_eV": -5.64, "lower_mark_eV": -6.0, "upper_mark_eV": -5.1}, "Al 3p": {"electrons_per_atom": 2.1, "centre_eV": -1.61, "lower_mark_eV": -4.1, "upper_mark_eV": -0.4}}, "states_at_the_fermi_level_per_eV_per_atom": 0.58, "mean_states_per_eV_per_atom_in_ranges_from_the_fermi_level": {"−1.5 to 0 eV": 0.73, "−0.3 to 0 eV": 0.61, "0 to 0.3 eV": 0.56, "0 to 1.5 eV": 0.94}, "shares_at_the_fermi_level_percent": {"La 5d": 58, "Al 3p": 22, "La 4f": 7, "Ag 4d": 1, "the rest": 12}, "states_at_the_fermi_level_per_eV_per_atom_of_its_element": {"La 5d": 0.73, "La 4f": 0.092, "Ag 4d": 0.048, "Al 3p": 0.33}}, "ground_state": {"method": "r²SCAN", "program": "our DFT code", "energy_above_hull_meV_per_atom": 71, "magnetic_order": "none"}, "notes_on_the_results": {"notes": ["Within 1.5 eV of the Fermi level the density of states, per eV and atom and averaged over about 0.1 eV, is highest (1.41) at the upper end of that range. Within 1.5 eV of the Fermi level it is lowest (0.55) at +0.10 eV."]}, "run_times": {"this_property": ["Our DFT code, r²SCAN single point with density of states (24 atoms, 81 k-points, 612-point k-mesh for the density of states): 88 s on 16 vCPUs (AMD EPYC)."]}}